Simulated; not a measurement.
{"material": "C2/c BiO₂(100) on P4₂/mbc SeO₂(100)", "family": "junctions of semiconductors and insulators", "design": {"substrate": "SeO2", "film": "BiO2", "fit": 1}, "method": "One abrupt interface between two stoichiometric slabs in vacuum, at 0 K, with the film strained to the substrate. Indices are on the axes of each space group's standard setting. Each crystal was relaxed beforehand in r²SCAN+rVV10 in VASP. The learned potential PET-MAD ranked its faces and endings, and with D3 chose the arrangement, and but for magnetic metals and some other magnets set the film's thinning and inner displacements and each slab's far face, which DFT holds as they are. r²SCAN+rVV10 in our DFT code (PAW, 480 eV, dipole correction) relaxed up to 6 Å on each side of the interface, and the same atoms of each slab alone, for up to three pairs of endings. The values are those of the pair with the highest work of separation less the cost of its two cuts, which is the potential's less what the bare slabs gain in DFT. Band edges are those of the unstrained bulk crystals in HSE06, plus any spin–orbit shift from r²SCAN in VASP, lined up by the atoms' potentials in each slab's middle, and followed to the interface along any field there.", "check_against_measurements": {"summary": "The valence offsets were compared with published measurements on 103 pairs, whatever face was measured, and the conduction offsets on 40, many of them derived from measured gaps. They were 0.91 and 0.93 eV off (root mean square). Half of the valence offsets were within 0.38 eV, but 19 missed by over 1 eV, and the worst by 3.9 eV. Sorted afterwards, those with a face that is said to be made neutral by a partly filled plane, or with a warning of a field, did no better than predicting no change, and those with a gap of over 6 eV were about 1.2 eV off. The work and the dipole are unchecked. About a fifth of the library was added after this comparison: most of its magnets, ordered alloys and semimetals, every crystal of over 24 atoms, and those with Pr, Nd or a noble gas.", "properties": {"valence offset": {"bar": "missed, with a mean error in a change of 0.92 eV, against a bar of 0.35 and 1.76 for predicting no change", "least_change_taken_as_resolved": "0.95 eV"}, "conduction offset": {"bar": "missed, with a mean error in a change of 0.70 eV, against a bar of 0.35 and 1.42 for predicting no change", "least_change_taken_as_resolved": "0.95 eV"}}}, "known_limit": "Our DFT code often warns that a k-mesh, which is shifted off Γ, lacks the crystal's symmetry. For 107 bulk crystals with that warning, the HSE06 gaps were within 0.1 eV of VASP's. Its effect on the slabs is untested.", "warnings": ["Nothing tests how far the two crystals would react in time, or whether this interface could be grown. Other faces, endings or oxygen contents can give very different values."], "caution": "Some of these results are doubtful; see the notes after them.", "substrate": {"formula": "SeO2", "space_group": "P4_2/mbc", "lattice_lengths_A": [8.244, 8.244, 5.059], "face": "(100)", "cells_in_the_ending": 1, "outer_planes_before_relaxing": "O, SeO₂ at 1.6 Å, SeO at 2.1 Å, SeO at 3.1 Å", "on_the_relaxed_bare_face": "each element's outermost atom lies at a depth of 0.0 Å for O and 1.6 Å for Se", "hse06_gap_eV": 5.02, "r2scan_rvv10_gap_without_spin_orbit_coupling_eV": 4.0, "spin_orbit_coupling_included": true, "bare_ionisation_energy_eV": 9.14, "bare_electron_affinity_eV": 4.12}, "film": {"formula": "BiO2", "space_group": "C2/c", "lattice_lengths_A": [12.357, 5.165, 5.562], "face": "(100)", "cells_in_the_ending": 1, "outer_planes_before_relaxing": "Bi, O₂ at 1.1 Å, O₂ at 2.1 Å, Bi₂ at 2.9 Å (the cut goes through a plane of Bi₂, and leaves it partly filled, with Bi)", "on_the_relaxed_bare_face": "each element's outermost atom lies at a depth of 0.0 Å for Bi and 0.5 Å for O", "note": "The lattice lengths are the unstrained crystal's, and the bare levels the strained film's.", "hse06_gap_eV": 2.31, "r2scan_rvv10_gap_without_spin_orbit_coupling_eV": 1.63, "spin_orbit_coupling_included": true, "bare_ionisation_energy_eV": 6.18, "bare_electron_affinity_eV": 3.88}, "fit": "3 cells of BiO₂(100) on 2 of SeO₂(100), with [010] along [001], in 83.4 Å² and 264 atoms; the film is strained by −1.2% and −2.1% in the plane and +1.3% along its normal", "values": {"valence_offset_eV": 2.66, "conduction_offset_eV": -0.05, "work_of_separation_J_per_m2": 0.17, "shortest_distance_across_A": 3.0, "interface_dipole_eV": -0.29, "alignment": "between types I and II, as the two conduction edges are nearly level"}, "standard_errors": {}, "definitions": {"valence_offset_eV": "The film's valence edge less the substrate's.", "conduction_offset_eV": "The film's conduction edge less the substrate's.", "work_of_separation_J_per_m2": "The energy to part the interface into two relaxed slabs, with the film still strained.", "shortest_distance_across_A": "The shortest distance between an atom of the substrate and one of the film.", "interface_dipole_eV": "How far joining raises the film's levels against the substrate's, from where a common vacuum level puts them."}, "search": ["the learned potential PET-MAD, with D3's dispersion, relaxed 32 placings, and has a work of separation of 0.27 J/m² for this one", "SeO₂ ends, before relaxing and in one cell of its face, in O, SeO₂ at 1.6 Å, SeO at 2.1 Å, SeO at 3.1 Å", "BiO₂ ends, before relaxing and in one cell of its face, in Bi, O₂ at 1.1 Å, O₂ at 2.1 Å, Bi₂ at 2.9 Å (the cut goes through a plane of Bi₂, and leaves it partly filled, with Bi)"], "other_endings": [], "bonding": "shortest distance across 3.00 Å (O–O, the film's atom first); contacts within 1.17 times their covalent radii and 0.7 Å of both atoms' shortest: none", "structure": {"cell_A": [[5.059, 0.0, 0.0], [0.0, 16.487, 0.0], [0.0, 0.0, 60.48]], "symbols": "O Se O O O Se Se O O O Se O O Se O O O Se Se O O O Se O O Se O O O Se Se O O O Se O O Se O O O Se Se O O O Se O O Se O O O Se Se O O O Se O O Se O O O Se Se O O O Se O O Se O O O Se Se O O O Se O O Se O O O Se Se O O O Se O O Se O O O Se Se O O O Se O O Se O O O Se Se O O O Se O Bi O O O O Bi Bi O O O O Bi Bi O O O O Bi Bi O O O O Bi Bi O O O O Bi Bi O O O O Bi Bi O O O O Bi Bi O O O O Bi Bi O O O O Bi Bi O O O O Bi Bi O O O O Bi Bi O O O O Bi Bi O O O O Bi Bi O O O O Bi Bi O O O O Bi Bi O O O O Bi Bi O O O O Bi Bi O O O O Bi Bi O O O O Bi Bi O O O O Bi Bi O O O O Bi Bi O O O O Bi Bi O O O O Bi Bi O O O O Bi", "substrate_atoms": 120, "positions_from_the_learned_potential_A": [[5.04, 2.52, 7.21], [5.05, 2.3, 8.78], [1.25, 0.96, 8.97], [3.79, 0.95, 8.98], [2.54, 3.68, 9.14], [2.53, 5.26, 9.5], [2.52, 1.07, 10.21], [2.51, 7.72, 10.67], [3.81, 5.26, 10.75], [1.21, 5.24, 10.71], [5.05, 6.59, 10.89], [5.06, 1.47, 11.55], [0.01, 6.76, 12.5], [5.06, 1.72, 13.16], [1.27, 3.01, 13.22], [3.79, 3.02, 13.22], [2.53, 0.5, 13.51], [2.53, 7.13, 13.79], [2.53, 3.01, 14.51], [2.53, 4.62, 14.79], [3.79, 7.11, 15.08], [1.26, 7.11, 15.08], [0.0, 5.82, 15.1], [0.0, 2.7, 15.71], [0.0, 5.54, 16.71], [0.0, 2.42, 17.32], [1.26, 1.13, 17.34], [3.79, 1.13, 17.34], [2.53, 3.62, 17.63], [2.53, 5.24, 17.91], [2.53, 1.11, 18.63], [2.53, 7.74, 18.91], [3.79, 5.25, 19.2], [1.26, 5.25, 19.2], [0.0, 6.54, 19.22], [0.0, 1.42, 19.83], [0.0, 6.83, 20.83], [0.0, 1.7, 21.45], [1.26, 2.99, 21.46], [3.79, 2.99, 21.46], [2.53, 0.5, 21.75], [2.53, 7.13, 22.03], [2.53, 3.01, 22.75], [2.54, 4.61, 23.06], [3.79, 7.15, 23.33], [1.27, 7.13, 23.35], [5.05, 5.87, 23.41], [0.12, 2.65, 24.08], [5.02, 5.63, 25.03], [5.05, 2.6, 25.69], [1.08, 1.18, 26.14], [3.69, 1.35, 25.71], [2.22, 3.7, 25.92], [2.28, 5.29, 26.36], [2.58, 1.25, 27.11], [2.34, 7.93, 27.56], [3.63, 5.09, 27.51], [1.11, 5.23, 27.71], [4.82, 6.48, 27.84], [4.66, 6.58, 29.42], [5.04, 10.77, 7.21], [5.05, 10.55, 8.78], [1.25, 9.2, 8.97], [3.79, 9.2, 8.98], [2.54, 11.93, 9.14], [2.53, 13.51, 9.5], [2.52, 9.31, 10.21], [2.51, 15.97, 10.67], [3.81, 13.5, 10.75], [1.21, 13.48, 10.71], [5.05, 14.83, 10.89], [5.06, 9.71, 11.55], [0.01, 15.0, 12.5], [5.06, 9.97, 13.16], [1.27, 11.26, 13.22], [3.79, 11.26, 13.22], [2.53, 8.75, 13.51], [2.53, 15.37, 13.79], [2.53, 11.25, 14.51], [2.53, 12.87, 14.79], [3.79, 15.36, 15.08], [1.26, 15.36, 15.08], [0.0, 14.07, 15.1], [0.0, 10.95, 15.71], [0.0, 13.78, 16.71], [0.0, 10.66, 17.32], [1.26, 9.37, 17.34], [3.79, 9.37, 17.34], [2.53, 11.86, 17.63], [2.53, 13.48, 17.91], [2.53, 9.36, 18.63], [2.53, 15.98, 18.91], [3.79, 13.5, 19.2], [1.26, 13.5, 19.2], [0.0, 14.79, 19.22], [0.0, 9.66, 19.83], [0.0, 15.07, 20.83], [0.0, 9.95, 21.45], [1.26, 11.24, 21.46], [3.79, 11.24, 21.46], [2.53, 8.75, 21.75], [2.53, 15.37, 22.03], [2.53, 11.25, 22.75], [2.53, 12.85, 23.06], [3.79, 15.36, 23.34], [1.27, 15.37, 23.33], [0.0, 14.08, 23.34], [4.91, 10.84, 24.07], [0.03, 13.75, 24.94], [5.03, 10.76, 25.68], [1.31, 9.49, 25.71], [3.92, 9.35, 26.1], [2.75, 11.91, 25.94], [2.72, 13.52, 26.25], [2.44, 9.49, 27.1], [2.7, 16.14, 27.38], [3.96, 13.58, 27.55], [1.43, 13.51, 27.48], [0.2, 14.88, 27.45], [0.25, 15.36, 28.98], [0.12, 8.69, 53.27], [1.06, 6.85, 52.77], [1.99, 9.51, 52.73], [4.54, 10.06, 51.61], [3.83, 7.55, 51.76], [0.34, 6.37, 50.91], [2.76, 9.14, 50.86], [1.19, 8.07, 49.97], [1.98, 5.39, 50.04], [4.55, 5.91, 49.07], [3.62, 8.67, 49.02], [2.88, 6.79, 47.93], [0.24, 9.53, 47.93], [3.65, 10.43, 46.82], [4.53, 7.68, 46.82], [1.92, 8.25, 45.82], [1.19, 5.5, 45.82], [2.82, 9.94, 44.96], [0.29, 7.19, 44.96], [3.72, 6.14, 44.11], [4.45, 8.89, 44.11], [2.0, 9.46, 43.1], [1.12, 6.71, 43.1], [0.35, 10.35, 42.0], [2.77, 7.6, 41.99], [1.12, 8.49, 40.89], [2.0, 5.74, 40.88], [4.45, 6.31, 39.88], [3.72, 9.06, 39.88], [0.29, 8.0, 39.03], [2.82, 5.26, 39.03], [1.19, 9.7, 38.17], [1.93, 6.95, 38.17], [4.53, 7.52, 37.17], [3.65, 10.27, 37.17], [2.88, 8.41, 36.06], [0.24, 5.66, 36.06], [3.63, 6.53, 34.94], [4.57, 9.27, 34.99], [1.94, 9.9, 34.06], [1.16, 7.08, 34.01], [2.78, 6.07, 33.12], [0.38, 8.81, 33.16], [3.65, 7.87, 32.44], [4.36, 10.38, 32.27], [2.02, 5.61, 31.28], [1.16, 8.41, 31.31], [3.04, 9.19, 30.77], [0.12, 3.19, 53.27], [1.06, 1.36, 52.77], [1.99, 4.01, 52.73], [4.54, 4.56, 51.61], [3.83, 2.06, 51.76], [0.34, 0.88, 50.91], [2.76, 3.65, 50.86], [1.19, 2.57, 49.97], [1.98, 16.38, 50.04], [4.55, 0.42, 49.07], [3.62, 3.17, 49.02], [2.88, 1.29, 47.93], [0.24, 4.04, 47.93], [3.65, 4.93, 46.82], [4.53, 2.18, 46.82], [1.92, 2.75, 45.82], [1.19, 0.0, 45.82], [2.82, 4.45, 44.96], [0.29, 1.7, 44.96], [3.72, 0.65, 44.11], [4.45, 3.4, 44.11], [2.0, 3.96, 43.1], [1.12, 1.22, 43.1], [0.35, 4.85, 42.0], [2.77, 2.1, 41.99], [1.12, 2.99, 40.89], [2.0, 0.25, 40.88], [4.45, 0.81, 39.88], [3.72, 3.56, 39.88], [0.29, 2.51, 39.03], [2.82, 16.25, 39.03], [1.19, 4.2, 38.17], [1.93, 1.46, 38.17], [4.53, 2.03, 37.17], [3.65, 4.77, 37.17], [2.88, 2.91, 36.06], [0.24, 0.16, 36.06], [3.65, 1.05, 34.91], [4.55, 3.78, 34.96], [1.91, 4.38, 34.04], [1.16, 1.58, 33.97], [2.79, 0.57, 33.07], [0.36, 3.29, 33.12], [3.64, 2.38, 32.36], [4.35, 4.9, 32.25], [2.02, 0.07, 31.25], [1.16, 2.96, 31.24], [3.01, 3.84, 30.7], [0.12, 14.19, 53.27], [1.06, 12.35, 52.77], [1.99, 15.0, 52.73], [4.54, 15.56, 51.61], [3.83, 13.05, 51.76], [0.34, 11.87, 50.91], [2.76, 14.64, 50.86], [1.19, 13.56, 49.97], [1.98, 10.89, 50.04], [4.55, 11.41, 49.07], [3.62, 14.16, 49.02], [2.88, 12.28, 47.93], [0.24, 15.03, 47.93], [3.65, 15.92, 46.82], [4.53, 13.18, 46.82], [1.92, 13.74, 45.82], [1.19, 11.0, 45.82], [2.82, 15.44, 44.96], [0.29, 12.69, 44.96], [3.72, 11.64, 44.11], [4.45, 14.39, 44.11], [2.0, 14.96, 43.1], [1.12, 12.21, 43.1], [0.35, 15.84, 42.0], [2.77, 13.09, 41.99], [1.12, 13.98, 40.89], [2.0, 11.24, 40.88], [4.45, 11.81, 39.88], [3.72, 14.55, 39.88], [0.29, 13.5, 39.03], [2.82, 10.75, 39.03], [1.19, 15.2, 38.17], [1.93, 12.45, 38.17], [4.53, 13.02, 37.17], [3.65, 15.76, 37.17], [2.88, 13.9, 36.06], [0.24, 11.15, 36.06], [3.64, 12.03, 34.93], [4.54, 14.78, 34.98], [1.91, 15.4, 34.05], [1.15, 12.57, 34.02], [2.77, 11.59, 33.08], [0.35, 14.3, 33.15], [3.63, 13.38, 32.39], [4.34, 15.87, 32.22], [2.06, 11.04, 31.24], [1.15, 13.82, 31.34], [2.93, 14.73, 30.67]], "relaxed_positions_A": [[5.04, 2.52, 7.21], [5.05, 2.3, 8.78], [1.25, 0.96, 8.97], [3.79, 0.95, 8.98], [2.54, 3.68, 9.14], [2.53, 5.26, 9.5], [2.52, 1.07, 10.21], [2.51, 7.72, 10.67], [3.81, 5.26, 10.75], [1.21, 5.24, 10.71], [5.05, 6.59, 10.89], [5.06, 1.47, 11.55], [0.01, 6.76, 12.5], [5.06, 1.72, 13.16], [1.27, 3.01, 13.22], [3.79, 3.02, 13.22], [2.53, 0.5, 13.51], [2.53, 7.13, 13.79], [2.53, 3.01, 14.51], [2.53, 4.62, 14.79], [3.79, 7.11, 15.08], [1.26, 7.11, 15.08], [0.0, 5.82, 15.1], [0.0, 2.7, 15.71], [0.0, 5.54, 16.71], [0.0, 2.42, 17.32], [1.26, 1.13, 17.34], [3.79, 1.13, 17.34], [2.53, 3.62, 17.63], [2.53, 5.24, 17.91], [2.53, 1.11, 18.63], [2.53, 7.74, 18.91], [3.79, 5.25, 19.2], [1.26, 5.25, 19.2], [0.0, 6.54, 19.22], [0.0, 1.42, 19.83], [0.0, 6.83, 20.83], [0.0, 1.7, 21.45], [1.26, 2.99, 21.46], [3.79, 2.99, 21.46], [2.53, 0.5, 21.75], [2.53, 7.13, 22.03], [2.53, 3.01, 22.75], [2.54, 4.61, 23.05], [3.79, 7.14, 23.31], [1.27, 7.12, 23.33], [5.05, 5.85, 23.39], [0.17, 2.7, 24.04], [5.02, 5.61, 25.0], [5.09, 2.62, 25.66], [1.1, 1.19, 26.08], [3.72, 1.39, 25.63], [2.2, 3.68, 25.91], [2.29, 5.27, 26.36], [2.63, 1.23, 27.04], [2.31, 7.88, 27.45], [3.66, 5.05, 27.44], [1.12, 5.22, 27.71], [4.82, 6.47, 27.85], [4.64, 6.55, 29.42], [5.04, 10.77, 7.21], [5.05, 10.55, 8.78], [1.25, 9.2, 8.97], [3.79, 9.2, 8.98], [2.54, 11.93, 9.14], [2.53, 13.51, 9.5], [2.52, 9.31, 10.21], [2.51, 15.97, 10.67], [3.81, 13.5, 10.75], [1.21, 13.48, 10.71], [5.05, 14.83, 10.89], [5.06, 9.71, 11.55], [0.01, 15.0, 12.5], [5.06, 9.97, 13.16], [1.27, 11.26, 13.22], [3.79, 11.26, 13.22], [2.53, 8.75, 13.51], [2.53, 15.37, 13.79], [2.53, 11.25, 14.51], [2.53, 12.87, 14.79], [3.79, 15.36, 15.08], [1.26, 15.36, 15.08], [0.0, 14.07, 15.1], [0.0, 10.95, 15.71], [0.0, 13.78, 16.71], [0.0, 10.66, 17.32], [1.26, 9.37, 17.34], [3.79, 9.37, 17.34], [2.53, 11.86, 17.63], [2.53, 13.48, 17.91], [2.53, 9.36, 18.63], [2.53, 15.98, 18.91], [3.79, 13.5, 19.2], [1.26, 13.5, 19.2], [0.0, 14.79, 19.22], [0.0, 9.66, 19.83], [0.0, 15.07, 20.83], [0.0, 9.95, 21.45], [1.26, 11.24, 21.46], [3.79, 11.24, 21.46], [2.53, 8.75, 21.75], [2.53, 15.37, 22.03], [2.53, 11.25, 22.75], [2.52, 12.85, 23.05], [3.79, 15.34, 23.32], [1.26, 15.36, 23.31], [0.01, 14.06, 23.31], [4.87, 10.83, 24.05], [0.04, 13.71, 24.89], [5.03, 10.76, 25.67], [1.33, 9.53, 25.66], [3.94, 9.36, 26.14], [2.78, 11.88, 25.94], [2.75, 13.5, 26.24], [2.42, 9.46, 27.09], [2.74, 16.12, 27.27], [3.99, 13.57, 27.5], [1.44, 13.49, 27.43], [0.22, 14.89, 27.39], [0.29, 15.42, 28.89], [0.11, 8.68, 53.26], [1.04, 6.84, 52.76], [1.97, 9.5, 52.72], [4.53, 10.05, 51.6], [3.81, 7.54, 51.74], [0.33, 6.36, 50.9], [2.75, 9.13, 50.85], [1.18, 8.06, 49.96], [1.97, 5.38, 50.03], [4.53, 5.91, 49.06], [3.61, 8.66, 49.01], [2.86, 6.78, 47.92], [0.22, 9.52, 47.92], [3.63, 10.42, 46.81], [4.51, 7.67, 46.81], [1.91, 8.24, 45.8], [1.18, 5.49, 45.81], [2.81, 9.93, 44.95], [0.28, 7.18, 44.95], [3.71, 6.13, 44.1], [4.44, 8.88, 44.1], [1.99, 9.45, 43.09], [1.1, 6.7, 43.09], [0.33, 10.34, 41.98], [2.75, 7.59, 41.98], [1.1, 8.48, 40.87], [1.98, 5.73, 40.87], [4.43, 6.3, 39.87], [3.71, 9.05, 39.87], [0.28, 7.99, 39.01], [2.81, 5.25, 39.01], [1.18, 9.69, 38.16], [1.91, 6.94, 38.16], [4.52, 7.51, 37.15], [3.63, 10.26, 37.16], [2.86, 8.4, 36.05], [0.22, 5.65, 36.05], [3.63, 6.54, 34.91], [4.55, 9.26, 34.97], [1.93, 9.89, 33.99], [1.15, 7.09, 33.97], [2.76, 6.09, 33.08], [0.36, 8.81, 33.13], [3.66, 7.87, 32.37], [4.33, 10.39, 32.24], [2.04, 5.63, 31.22], [1.16, 8.45, 31.27], [3.02, 9.26, 30.77], [0.11, 3.18, 53.26], [1.04, 1.35, 52.76], [1.97, 4.0, 52.72], [4.53, 4.56, 51.6], [3.81, 2.05, 51.74], [0.33, 0.87, 50.9], [2.75, 3.64, 50.85], [1.18, 2.56, 49.96], [1.97, 16.37, 50.03], [4.53, 0.41, 49.06], [3.61, 3.16, 49.01], [2.86, 1.28, 47.92], [0.22, 4.03, 47.92], [3.63, 4.92, 46.81], [4.51, 2.17, 46.81], [1.91, 2.74, 45.8], [1.18, -0.01, 45.81], [2.81, 4.44, 44.95], [0.28, 1.69, 44.95], [3.71, 0.64, 44.1], [4.44, 3.39, 44.1], [1.99, 3.96, 43.09], [1.1, 1.21, 43.09], [0.33, 4.84, 41.98], [2.75, 2.09, 41.98], [1.1, 2.98, 40.87], [1.98, 0.24, 40.87], [4.43, 0.8, 39.87], [3.71, 3.55, 39.87], [0.28, 2.5, 39.01], [2.81, 16.24, 39.01], [1.18, 4.2, 38.16], [1.91, 1.45, 38.16], [4.52, 2.02, 37.15], [3.63, 4.76, 37.16], [2.86, 2.9, 36.05], [0.22, 0.15, 36.05], [3.63, 1.04, 34.9], [4.54, 3.78, 34.95], [1.9, 4.4, 33.99], [1.15, 1.59, 33.95], [2.77, 0.59, 33.06], [0.34, 3.3, 33.11], [3.65, 2.38, 32.34], [4.33, 4.9, 32.24], [2.04, 0.12, 31.2], [1.14, 2.97, 31.24], [2.99, 3.82, 30.72], [0.11, 14.18, 53.26], [1.04, 12.34, 52.76], [1.97, 14.99, 52.72], [4.53, 15.55, 51.6], [3.81, 13.04, 51.74], [0.33, 11.86, 50.9], [2.75, 14.63, 50.85], [1.18, 13.55, 49.96], [1.97, 10.88, 50.03], [4.53, 11.4, 49.06], [3.61, 14.15, 49.01], [2.86, 12.27, 47.92], [0.22, 15.02, 47.92], [3.63, 15.91, 46.81], [4.51, 13.17, 46.81], [1.91, 13.73, 45.8], [1.18, 10.99, 45.81], [2.81, 15.43, 44.95], [0.28, 12.68, 44.95], [3.71, 11.63, 44.1], [4.44, 14.38, 44.1], [1.99, 14.95, 43.09], [1.1, 12.2, 43.09], [0.33, 15.83, 41.98], [2.75, 13.08, 41.98], [1.1, 13.97, 40.87], [1.98, 11.23, 40.87], [4.43, 11.8, 39.87], [3.71, 14.54, 39.87], [0.28, 13.49, 39.01], [2.81, 10.74, 39.01], [1.18, 15.19, 38.16], [1.91, 12.44, 38.16], [4.52, 13.01, 37.15], [3.63, 15.75, 37.16], [2.86, 13.89, 36.05], [0.22, 11.14, 36.05], [3.62, 12.03, 34.91], [4.53, 14.77, 34.97], [1.9, 15.4, 34.0], [1.13, 12.58, 33.98], [2.75, 11.61, 33.07], [0.33, 14.3, 33.13], [3.64, 13.37, 32.37], [4.32, 15.88, 32.22], [2.07, 11.1, 31.2], [1.14, 13.88, 31.31], [2.94, 14.75, 30.71]], "largest_force_eV_per_A": 0.071}, "notes_on_the_results": {"warnings": ["BiO₂'s bare levels, and so the dipole, are those of its partly filled plane, and may be far from a real surface's. So may the line-up, where the crystals hardly bond."]}, "run_times": ["structure search with the learned potential PET-MAD and D3 (264 atoms): 1,072 s on 16 vCPUs (AMD EPYC).", "r²SCAN+rVV10 potentials and edges of a bulk crystal in our DFT code, 2 runs (12 to 24 atoms): 6 to 20 s each on 16 vCPUs (AMD EPYC).", "HSE06 band edges of a bulk crystal in our DFT code, 2 runs (12 to 24 atoms): 13 to 14 s each on 16 vCPUs (AMD EPYC).", "r²SCAN+rVV10 relaxation of a slab in our DFT code, 4 runs (120 to 264 atoms): 180 to 4,337 s each on 16 vCPUs (AMD EPYC).", "r²SCAN+rVV10 single point of a slab in our DFT code, 3 runs (120 to 264 atoms): 129 to 1,311 s each on 16 vCPUs (AMD EPYC, Intel Xeon)."]}